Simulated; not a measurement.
{"series": "Local modes of an interstitial H paired with another defect, in hexagonal La₂O₃", "what_changes": "the partner, with the pair's charge", "about": "These values are gathered from the members' own records, and the series may have further members that aren't given here. A pair of members is compared in the methods that have both. The methods disagree on it if two put it in opposite orders, each by more than any stated margin, and it's otherwise too close to tell if one is within that margin. Signs are counted likewise. A percentage is null where the mean size is within the margin. Agreement between methods doesn't show that they're right.", "quantities": [{"quantity": "the harmonic wavenumber of the highest local vibrational mode of the defect's light atoms and their neighbours, in cm⁻¹", "methods_and_checks": ["Plane-wave PAW DFT in VASP, by finite displacements, in cells of 64 to 224 sites. Each method relaxes the defect itself, on one fixed lattice. A mode counts as local only outside the host's phonon bands, so a defect with none may still vibrate faster than one whose mode lies in a gap between them. Another method's value is for the mode that is highest in r²SCAN, though it may not be that method's own highest. It's r²SCAN's value times their ratio, which may be from a smaller cell or fewer k-points. A small v is a vacancy. For modes of H, r²SCAN passed a check against 43 measured lines, mostly stretches, in Si, Ge, III–V and II–VI compounds and oxides. Taking the anharmonic fundamental where one is given, it was 3.3% off on average and 12% at worst, and its changes between defects in one host were 15% off, with the right sign in all 61 that were over 3%. Ten of those stretches have only a harmonic value, which was 5% too high on average. With the same anharmonic shifts, HSE06 was about 4% off (mostly too high), PBEsol 6% (mostly too low) and RPBE 3%."], "members": [{"member": "v_La–H_i(-2)", "note": "In r²SCAN it lies 575% above the host's phonon bands. The light atom with the largest share is H (94%), which is nearest to O at 0.97 Å.", "r²SCAN": 3727.0, "HSE06": 3795.0, "PBEsol": 3624.0, "RPBE": 3666.0}, {"member": "v_O–H_i(+1)", "note": "In r²SCAN it lies 43% above the host's phonon bands. The light atom with the largest share is H (96%), which is nearest to La at 2.82 Å and La at 2.82 Å. The H is substitutional.", "r²SCAN": 789.0, "HSE06": 774.0, "PBEsol": 724.0, "RPBE": 760.0}, {"member": "H_i–H_i(+2)", "note": "In r²SCAN it lies 476% above the host's phonon bands. The light atom with the largest share is H (68%), which is nearest to O at 0.99 Å and La at 2.49 Å.", "r²SCAN": 3179.0, "HSE06": 3281.0, "PBEsol": 2924.0, "RPBE": 3095.0}, {"member": "H_i–H_i(0)", "note": "In r²SCAN it lies 666% above the host's phonon bands. The light atom with the largest share is H (50%), which is nearest to H at 0.75 Å and La at 2.55 Å.", "r²SCAN": 4226.0, "HSE06": 4258.0, "PBEsol": 3906.0, "RPBE": 4163.0}, {"member": "N_O–H_i(0)", "note": "In r²SCAN it lies 515% above the host's phonon bands. The light atom with the largest share is H (93%), which is nearest to N at 1.02 Å and La at 2.44 Å.", "r²SCAN": 3393.0, "HSE06": 3430.0, "PBEsol": 3262.0, "RPBE": 3309.0}, {"member": "H_i–O_i(+1)", "note": "In r²SCAN it lies 538% above the host's phonon bands. The light atom with the largest share is H (94%), which is nearest to O at 0.97 Å and La at 2.42 Å.", "r²SCAN": 3519.0, "HSE06": 3621.0, "PBEsol": 3286.0, "RPBE": 3412.0}, {"member": "H_i–O_i(-1)", "note": "In r²SCAN it lies 133% above the host's phonon bands. The light atom with the largest share is H (97%), which is nearest to O at 1.16 Å and O at 1.16 Å. Its form may be metastable in r²SCAN.", "r²SCAN": 1283.0, "HSE06": 1338.0, "PBEsol": 1246.0, "RPBE": 1274.0}, {"member": "Al_La–H_i(+1)", "note": "In r²SCAN it lies 549% above the host's phonon bands. The light atom with the largest share is H (94%), which is nearest to O at 0.97 Å and La at 2.76 Å.", "r²SCAN": 3580.0, "HSE06": 3651.0, "RPBE": 3373.0}, {"member": "Al_La–H_i(-1)", "note": "In r²SCAN it lies 92% above the host's phonon bands. The light atom with the largest share is H (97%), which is nearest to La at 2.50 Å and La at 2.51 Å.", "r²SCAN": 1058.0, "HSE06": 1065.0, "PBEsol": 1004.0, "RPBE": 1029.0}, {"member": "Si_La–H_i(+2)", "note": "In r²SCAN it lies 545% above the host's phonon bands. The light atom with the largest share is H (94%), which is nearest to O at 0.97 Å and La at 2.76 Å. It's sensitive to the cell's size.", "r²SCAN": 3561.0, "PBEsol": 3138.0, "RPBE": 3470.0}, {"member": "Si_La–H_i(-2)", "note": "In r²SCAN it lies 99% above the host's phonon bands. The light atom with the largest share is H (97%), which is nearest to La at 2.47 Å and La at 2.49 Å. Its form may be metastable in r²SCAN.", "r²SCAN": 1096.0, "HSE06": 1087.0, "PBEsol": 1027.0, "RPBE": 1053.0}, {"member": "Si_La–H_i(0)", "note": "In r²SCAN it lies 100% above the host's phonon bands. The light atom with the largest share is H (97%), which is nearest to La at 2.45 Å and La at 2.45 Å.", "r²SCAN": 1105.0, "HSE06": 1104.0, "RPBE": 1080.0}, {"member": "Ge_La–H_i(+2)", "note": "In r²SCAN it lies 542% above the host's phonon bands. The light atom with the largest share is H (94%), which is nearest to O at 0.97 Å and La at 2.68 Å.", "r²SCAN": 3546.0, "HSE06": 3575.0, "PBEsol": 3143.0, "RPBE": 3376.0}, {"member": "Sr_La–H_i(0)", "note": "In r²SCAN it lies 537% above the host's phonon bands. The light atom with the largest share is H (94%), which is nearest to O at 0.97 Å and Sr at 2.35 Å.", "r²SCAN": 3517.0, "HSE06": 3608.0, "PBEsol": 3260.0, "RPBE": 3403.0}, {"member": "Y_La–H_i(+1)", "note": "In r²SCAN it lies 513% above the host's phonon bands. The light atom with the largest share is H (94%), which is nearest to O at 0.98 Å and Y at 2.41 Å.", "r²SCAN": 3383.0, "HSE06": 3499.0, "PBEsol": 3129.0, "RPBE": 3290.0}, {"member": "Y_La–H_i(-1)", "note": "In r²SCAN it lies 82% above the host's phonon bands. The light atom with the largest share is H (95%), which is nearest to O at 2.55 Å and O at 2.56 Å.", "r²SCAN": 1007.0, "HSE06": 1031.0, "PBEsol": 963.0, "RPBE": 979.0}, {"member": "Zr_La–H_i(+2)", "note": "In r²SCAN it lies 475% above the host's phonon bands. The light atom with the largest share is H (94%), which is nearest to O at 0.99 Å and Zr at 2.50 Å. Its form may be metastable in r²SCAN.", "r²SCAN": 3176.0, "HSE06": 3247.0, "PBEsol": 2877.0, "RPBE": 3092.0}, {"member": "Zr_La–H_i(-2)", "note": "In r²SCAN it lies 89% above the host's phonon bands. The light atom with the largest share is H (96%), which is nearest to O at 2.53 Å and La at 2.53 Å.", "r²SCAN": 1043.0, "HSE06": 1053.0, "PBEsol": 996.0, "RPBE": 1014.0}, {"member": "Zr_La–H_i(0)", "note": "In r²SCAN it lies 94% above the host's phonon bands. The light atom with the largest share is H (97%), which is nearest to La at 2.45 Å and La at 2.46 Å. Its form may be metastable in r²SCAN.", "r²SCAN": 1073.0, "HSE06": 1099.0, "PBEsol": 1049.0, "RPBE": 1046.0}, {"member": "Hf_La–H_i(+2)", "note": "In r²SCAN it lies 476% above the host's phonon bands. The light atom with the largest share is H (94%), which is nearest to O at 0.99 Å and Hf at 2.51 Å.", "r²SCAN": 3178.0, "HSE06": 3260.0, "PBEsol": 2897.0, "RPBE": 3097.0}, {"member": "Hf_La–H_i(0)", "note": "In r²SCAN it lies 96% above the host's phonon bands. The light atom with the largest share is H (97%), which is nearest to La at 2.45 Å and La at 2.45 Å.", "r²SCAN": 1083.0, "HSE06": 1101.0, "RPBE": 1050.0}], "agreement": {"margin": 10.0, "all methods": {"on_each_member's_sign": {"agree": 21, "disagree": 0}, "on_each_pair's_order": {"agree": 185, "disagree": 12, "too_close_to_tell": 13}}, "RPBE against r²SCAN": {"on_each_member's_sign": {"agree": 21, "disagree": 0}, "on_each_pair's_order": {"agree": 195, "disagree": 5, "too_close_to_tell": 10}, "mean_difference": -71.0, "mean_absolute_difference_as_percent_of_the_mean_size": 2.9, "mean_absolute_difference_in_changes_between_members_as_percent_of_their_mean_size": 3.9}, "HSE06 against r²SCAN": {"on_each_member's_sign": {"agree": 20, "disagree": 0}, "on_each_pair's_order": {"agree": 177, "disagree": 4, "too_close_to_tell": 9}, "mean_difference": 45.8, "mean_absolute_difference_as_percent_of_the_mean_size": 2.0, "mean_absolute_difference_in_changes_between_members_as_percent_of_their_mean_size": 3.4}, "PBEsol against r²SCAN": {"on_each_member's_sign": {"agree": 18, "disagree": 0}, "on_each_pair's_order": {"agree": 137, "disagree": 7, "too_close_to_tell": 9}, "mean_difference": -183.0, "mean_absolute_difference_as_percent_of_the_mean_size": 7.2, "mean_absolute_difference_in_changes_between_members_as_percent_of_their_mean_size": 11.2}}}]}